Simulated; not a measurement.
{"material": "amorphous Al₅₂La₂₉Ta₁₀Si₉ oxide", "family": "silicate, aluminate and oxynitride glasses", "design": {"Al": 52, "Mg": 0, "Sr": 0, "La": 29, "Y": 0, "Sc": 0, "Ta": 10, "Ti": 0, "nitrogen": 0}, "nominal_atomic_percent": {"Al": 19.66, "La": 10.96, "Ta": 3.78, "Si": 3.4, "O": 62.19}, "method": "One small cell of this glass, which a learned potential quenched from the melt. r²SCAN in the DFT code relaxed the atoms without spin, in a cell whose volume the potential had set, and HSE06 was run on the result. A gap lies between a cell's highest filled and lowest empty levels at Γ, so tail and defect states count. The formation energy is from the elements' crystals and O₂ and N₂ molecules, with no correction. The quench is many orders of magnitude faster than any real melt's, and the glass has no hydrogen or pores, so a deposited film may be denser or lighter. This composition may crystallise or unmix when it is really melted.", "check_against_measurements": "None of these values has been checked against measurements.", "atoms_in_the_cell": {"Al": 16, "La": 9, "O": 51, "Si": 3, "Ta": 3}, "shows_crystalline_order": false, "formation_energy_ev_per_atom": -3.282, "r2scan_gap_ev": 4.393, "hse06_gap_ev": 5.582, "relaxation": {"converged": true, "steps": 7, "energy_change_ev": -0.134, "largest_force_left_ev_per_angstrom": 0.052}, "structure_from_the_learned_potential": {"cubic_cell_side_angstrom": 10.38, "positions_angstrom": {"Al": [[7.915, 3.914, 7.08], [3.143, 0.019, 1.795], [10.15, 9.343, 7.398], [7.097, 3.026, 0.953], [2.834, 6.957, 3.919], [6.752, 0.241, 0.039], [8.111, 0.713, 2.659], [8.857, 6.978, 6.042], [4.86, 5.627, 2.802], [7.639, 5.573, 2.283], [9.22, 1.955, 9.264], [1.773, 6.176, 1.404], [4.251, 2.193, 0.246], [7.582, 3.516, 3.968], [1.045, 6.209, 6.105], [2.606, 5.804, 8.772]], "La": [[10.003, 5.109, 9.758], [7.376, 0.405, 6.337], [0.21, 9.228, 3.884], [5.947, 5.679, 9.813], [0.767, 1.949, 6.549], [4.083, 10.099, 8.287], [0.902, 2.485, 2.1], [5.718, 6.21, 6.118], [6.368, 8.538, 3.296]], "O": [[9.819, 0.741, 2.545], [1.023, 6.957, 3.257], [3.83, 1.778, 4.485], [4.689, 6.823, 4.15], [10.168, 10.341, 5.875], [4.881, 4.009, 5.75], [8.482, 8.476, 7.388], [1.165, 5.614, 7.752], [5.96, 7.517, 8.068], [4.134, 5.094, 8.269], [1.337, 3.03, 4.487], [7.727, 10.325, 4.17], [7.818, 2.916, 5.602], [7.366, 2.339, 2.596], [5.141, 9.654, 5.601], [7.984, 7.037, 9.614], [2.666, 0.307, 6.456], [8.935, 4.409, 3.264], [2.482, 5.699, 5.199], [5.44, 3.435, 0.572], [9.483, 0.61, 8.183], [5.064, 0.624, 0.034], [7.324, 9.996, 1.537], [2.566, 8.512, 4.723], [9.226, 3.29, 8.051], [2.782, 3.152, 6.71], [0.136, 7.776, 6.294], [6.402, 3.965, 8.013], [10.034, 5.781, 5.012], [3.014, 1.736, 1.357], [6.095, 6.441, 1.72], [0.977, 9.159, 8.67], [3.308, 6.528, 2.176], [2.04, 5.169, 10.299], [0.938, 7.46, 0.437], [3.81, 4.223, 3.116], [6.455, 4.807, 3.503], [0.53, 5.01, 2.015], [8.886, 6.785, 2.658], [4.42, 9.822, 2.893], [6.915, 9.636, 9.005], [2.979, 7.545, 9.037], [7.851, 4.607, 0.749], [8.116, 5.637, 6.915], [3.626, 2.309, 8.995], [5.454, 1.467, 7.319], [2.011, 0.14, 3.199], [7.488, 7.495, 5.082], [7.686, 1.773, 10.202], [2.656, 9.537, 0.314], [10.279, 2.788, 10.371]], "Si": [[10.062, 5.768, 3.301], [1.811, 8.424, 9.839], [7.399, 8.126, 8.589]], "Ta": [[4.589, 3.175, 7.557], [3.189, 3.551, 4.741], [3.541, 10.223, 4.761]]}}, "structure_relaxed_by_dft": {"cubic_cell_side_angstrom": 10.38, "positions_angstrom": {"Al": [[7.903, 3.924, 7.076], [3.144, 0.043, 1.808], [10.155, 9.323, 7.396], [7.082, 3.034, 0.957], [2.825, 6.951, 3.921], [6.772, 0.246, 0.029], [8.102, 0.722, 2.645], [8.844, 6.974, 6.012], [4.868, 5.63, 2.813], [7.647, 5.566, 2.294], [9.215, 1.961, 9.268], [1.761, 6.196, 1.429], [4.253, 2.181, 0.238], [7.592, 3.518, 3.967], [1.045, 6.192, 6.109], [2.595, 5.804, 8.785]], "La": [[10.018, 5.093, 9.793], [7.396, 0.378, 6.306], [0.215, 9.237, 3.814], [5.933, 5.707, 9.822], [0.776, 1.955, 6.57], [4.102, 10.137, 8.292], [0.907, 2.482, 2.119], [5.691, 6.232, 6.096], [6.353, 8.532, 3.25]], "O": [[9.808, 0.778, 2.526], [1.031, 6.94, 3.24], [3.839, 1.746, 4.46], [4.701, 6.863, 4.134], [10.182, 10.33, 5.87], [4.904, 3.99, 5.774], [8.466, 8.486, 7.385], [1.157, 5.597, 7.767], [5.957, 7.518, 8.066], [4.118, 5.069, 8.301], [1.359, 3.033, 4.512], [7.753, 10.306, 4.155], [7.819, 2.9, 5.602], [7.35, 2.34, 2.596], [5.15, 9.607, 5.596], [7.964, 7.064, 9.623], [2.693, 0.283, 6.465], [8.937, 4.402, 3.257], [2.51, 5.724, 5.234], [5.428, 3.44, 0.557], [9.472, 0.629, 8.165], [5.083, 0.621, 0.046], [7.334, 9.995, 1.524], [2.552, 8.531, 4.682], [9.202, 3.307, 8.066], [2.804, 3.131, 6.719], [0.122, 7.749, 6.312], [6.399, 3.963, 8.03], [10.042, 5.761, 5.004], [3.024, 1.753, 1.358], [6.104, 6.448, 1.728], [0.974, 9.151, 8.675], [3.311, 6.521, 2.18], [2.031, 5.174, 10.318], [0.938, 7.474, 0.447], [3.826, 4.23, 3.153], [6.47, 4.815, 3.513], [0.519, 5.0, 1.999], [8.88, 6.787, 2.675], [4.41, 9.823, 2.901], [6.897, 9.647, 8.987], [2.975, 7.54, 9.064], [7.845, 4.606, 0.75], [8.078, 5.64, 6.87], [3.62, 2.257, 8.982], [5.47, 1.49, 7.278], [1.987, 0.175, 3.188], [7.465, 7.517, 5.078], [7.683, 1.782, 10.206], [2.646, 9.553, 0.326], [10.282, 2.786, 10.371]], "Si": [[10.064, 5.765, 3.294], [1.809, 8.432, 9.855], [7.387, 8.136, 8.579]], "Ta": [[4.596, 3.185, 7.575], [3.221, 3.493, 4.75], [3.552, 10.191, 4.771]]}}, "run_times": ["a learned potential's quench at 7 K/ps in LAMMPS, 4 melts to a run, 4 runs (399 to 402 atoms): 2,458 to 2,512 s each on 4 vCPUs (Intel Xeon).", "a learned potential's quench of 6 small cells in LAMMPS (82 atoms): 144 s on 4 vCPUs (Intel Xeon).", "r²SCAN relaxation, 6 runs (79 to 82 atoms): 30 to 78 s each on 16 vCPUs (AMD EPYC, Intel Xeon).", "r²SCAN single point, 6 runs (79 to 82 atoms): 7 to 22 s each on 16 vCPUs (AMD EPYC, Intel Xeon).", "HSE06 single point, 6 runs (79 to 82 atoms): 14 to 25 s each on 16 vCPUs (AMD EPYC, Intel Xeon)."]}